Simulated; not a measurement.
{"material": "C2/c SrAl₄O₇(100) on R3m Sb₂TeSe₂(0001)", "family": "junctions of semiconductors and insulators", "design": {"substrate": "Sb2TeSe2", "film": "SrAl4O7", "fit": 1}, "method": "One abrupt interface between two stoichiometric slabs in vacuum, at 0 K, with the film strained to the substrate. Indices are on the axes of each space group's standard setting. Each crystal was relaxed beforehand in r²SCAN+rVV10 in VASP. The learned potential PET-MAD ranked its faces and endings, and with D3 chose the arrangement, and but for magnetic metals and some other magnets set the film's thinning and inner displacements and each slab's far face, which DFT holds as they are. r²SCAN+rVV10 in our DFT code (PAW, 480 eV, dipole correction) relaxed up to 6 Å on each side of the interface, and the same atoms of each slab alone, for up to three pairs of endings. The values are those of the pair with the highest work of separation less the cost of its two cuts, which is the potential's less what the bare slabs gain in DFT. Band edges are those of the unstrained bulk crystals in HSE06, plus any spin–orbit shift, lined up by the atoms' potentials in each slab's middle, and followed to the interface along any field there. The spin–orbit shifts of Sb₂TeSe₂ are HSE06's own, on that build. They're how far the whole zone's edges move, against the mean potential, when the coupling is turned on. The spin–orbit shifts of SrAl₄O₇ are from r²SCAN in VASP. A bare slab's levels follow its field only until a band edge reaches the Fermi level, but the dipole follows it all the way, as the joined cell's levels do.", "check_against_measurements": {"summary": "The valence offsets were compared with published measurements on 103 pairs, whatever face was measured, and the conduction offsets on 40, many of them derived from measured gaps. They were 0.91 and 0.93 eV off (root mean square). Half of the valence offsets were within 0.38 eV, but 19 missed by over 1 eV, and the worst by 3.9 eV. Sorted afterwards, those with a face that is said to be made neutral by a partly filled plane, or with a warning of a field, did no better than predicting no change, and those with a gap of over 6 eV were about 1.2 eV off. The work and the dipole are unchecked. About a fifth of the library was added after this comparison: most of its magnets, ordered alloys and semimetals, every crystal of over 24 atoms, and those with Pr, Nd or a noble gas.", "properties": {"valence offset": {"bar": "missed, with a mean error in a change of 0.92 eV, against a bar of 0.35 and 1.76 for predicting no change", "least_change_taken_as_resolved": "0.95 eV"}, "conduction offset": {"bar": "missed, with a mean error in a change of 0.70 eV, against a bar of 0.35 and 1.42 for predicting no change", "least_change_taken_as_resolved": "0.95 eV"}}}, "known_limit": "Our DFT code often warns that a k-mesh, which is shifted off Γ, lacks the crystal's symmetry. For 107 bulk crystals with that warning, the HSE06 gaps were within 0.1 eV of VASP's. Its effect on the slabs is untested.", "warnings": ["Nothing tests how far the two crystals would react in time, or whether this interface could be grown. Other faces, endings or oxygen contents can give very different values."], "caution": "Some of these results are doubtful; see the notes after them.", "substrate": {"formula": "Sb2TeSe2", "space_group": "R3m", "lattice_lengths_A": [4.113, 4.113, 29.757], "face": "(0001)", "cells_in_the_ending": 1, "outer_planes_before_relaxing": "Te, Sb at 1.8 Å", "on_the_relaxed_bare_face": "each element's outermost atom lies at a depth of 0.0 Å for Te, 1.8 Å for Sb and 3.6 Å for Se", "hse06_gap_eV": 0.33, "r2scan_rvv10_gap_without_spin_orbit_coupling_eV": 0.57, "spin_orbit_coupling_included": true, "bare_ionisation_energy_eV": null, "bare_electron_affinity_eV": null}, "film": {"formula": "SrAl4O7", "space_group": "C2/c", "lattice_lengths_A": [13.008, 9.011, 5.534], "face": "(100)", "cells_in_the_ending": 1, "outer_planes_before_relaxing": "SrO, Al₂O₄ at 1.5 Å, Al₂O₂ at 2.2 Å (the cut goes through a plane of Sr₂O₂, and leaves it partly filled, with SrO)", "on_the_relaxed_bare_face": "each element's outermost atom lies at a depth of 0.0 Å for O, 0.4 Å for Sr and 1.1 Å for Al", "note": "The lattice lengths are the unstrained crystal's, and the bare levels the strained film's.", "hse06_gap_eV": 5.59, "r2scan_rvv10_gap_without_spin_orbit_coupling_eV": 4.42, "spin_orbit_coupling_included": true, "bare_ionisation_energy_eV": 6.7, "bare_electron_affinity_eV": 1.11}, "fit": "2 cells of SrAl₄O₇(100) on 7 of Sb₂TeSe₂(0001), with [01-1] along [41-50], in 102.6 Å² and 249 atoms; the film is strained by +4.6% and −1.7% in the plane and −1.0% along its normal", "values": {"valence_offset_eV": -1.92, "conduction_offset_eV": 3.33, "work_of_separation_J_per_m2": 0.31, "shortest_distance_across_A": 3.1, "interface_dipole_eV": -0.18, "alignment": "straddling (type I), with the lower conduction edge in Sb₂TeSe₂ and the higher valence edge in Sb₂TeSe₂"}, "standard_errors": {"valence_offset_eV": 0.11, "conduction_offset_eV": 0.11, "interface_dipole_eV": 0.11}, "definitions": {"valence_offset_eV": "The film's valence edge less the substrate's.", "conduction_offset_eV": "The film's conduction edge less the substrate's.", "work_of_separation_J_per_m2": "The energy to part the interface into two relaxed slabs, with the film still strained.", "shortest_distance_across_A": "The shortest distance between an atom of the substrate and one of the film.", "interface_dipole_eV": "How far joining raises the film's levels against the substrate's, from where a common vacuum level puts them.", "standard_errors": "Rough allowances for tied endings, a field in a slab, charge in r²SCAN's bands or a semimetal's gap on the k-mesh. They aren't statistical, and leave out the method's own error."}, "search": ["the learned potential PET-MAD, with D3's dispersion, relaxed 32 placings, and has a work of separation of 0.35 J/m² for this one", "Sb₂TeSe₂ ends, before relaxing and in one cell of its face, in Te, Sb at 1.8 Å", "SrAl₄O₇ ends, before relaxing and in one cell of its face, in SrO, Al₂O₄ at 1.5 Å, Al₂O₂ at 2.2 Å (the cut goes through a plane of Sr₂O₂, and leaves it partly filled, with SrO)"], "other_endings": [], "bonding": "shortest distance across 3.10 Å (O–Te, the film's atom first); contacts within 1.17 times their covalent radii and 0.7 Å of both atoms' shortest: Sr–Te 3.9 per nm² at 3.34–3.65 Å", "structure": {"cell_A": [[-2.057, 10.687, 0.0], [-8.227, -7.125, 0.0], [0.0, 0.0, 60.48]], "symbols": "Se Sb Se Sb Te Se Sb Se Sb Te Se Sb Se Sb Te Se Sb Se Sb Te Se Sb Se Sb Te Se Sb Se Sb Te Se Sb Se Sb Te Se Sb Se Sb Te Se Sb Se Sb Te Se Sb Se Sb Te Se Sb Se Sb Te Se Sb Se Sb Te Se Sb Se Sb Te Se Sb Se Sb Te Se Sb Se Sb Te Se Sb Se Sb Te Se Sb Se Sb Te Se Sb Se Sb Te Se Sb Se Sb Te Se Sb Se Sb Te Se Sb Se Sb Te Sr O O O Al Al O O Al Al O O O O Al Al O O Al Al O O Sr Sr O O O O Al Al O O Al Al O O O O Al Al O O Al Al O O Sr Sr O O O O Al Al O O Al Al O O O O Al Al O O Al Al O O Sr O Sr O O O Al Al O O Al Al O O O O Al Al O O Al Al O O Sr Sr O O O O Al Al O O Al Al O O O O Al Al O O Al Al O O Sr Sr O O O O Al Al O O Al Al O O O O Al Al O O Al Al O O Sr O", "substrate_atoms": 105, "positions_from_the_learned_potential_A": [[-6.17, -1.19, 6.77], [-4.11, -0.0, 8.27], [-4.11, -2.37, 10.1], [-6.17, -1.19, 11.95], [-6.17, -3.56, 13.72], [-4.11, -2.37, 16.7], [-6.17, -1.19, 18.21], [-6.17, -3.56, 20.02], [-4.11, -2.37, 21.86], [-6.17, -1.19, 23.63], [-6.17, -3.56, 26.62], [-4.11, -2.37, 28.13], [-6.19, -1.2, 29.97], [-4.16, 7.16, 31.85], [-4.14, -2.36, 33.62], [-8.22, 2.37, 6.77], [-6.17, 3.56, 8.27], [-6.16, 1.19, 10.1], [-8.23, 2.37, 11.95], [-8.23, 0.0, 13.72], [-6.17, 1.19, 16.7], [-8.23, 2.37, 18.21], [-8.23, 0.0, 20.02], [-6.17, 1.19, 21.86], [-8.23, 2.37, 23.63], [-8.23, 0.0, 26.62], [-6.17, 1.19, 28.13], [-8.22, 2.37, 29.93], [-4.15, -0.07, 31.76], [-6.11, 1.12, 33.5], [-4.11, 2.37, 6.77], [-2.05, 3.56, 8.27], [-2.05, 1.19, 10.1], [-4.11, 2.37, 11.95], [-4.11, 0.0, 13.72], [-2.06, 1.19, 16.7], [-4.11, 2.37, 18.21], [-4.11, 0.0, 20.02], [-2.06, 1.19, 21.86], [-4.11, 2.37, 23.63], [-4.11, 0.0, 26.62], [-2.06, 1.19, 28.13], [-4.13, 2.39, 29.95], [-10.27, 3.53, 31.76], [-2.08, 1.23, 33.39], [-6.17, 5.94, 6.77], [-4.11, 7.12, 8.27], [-4.11, 4.75, 10.1], [-6.17, 5.94, 11.95], [-6.17, 3.56, 13.72], [-4.11, 4.75, 16.7], [-6.17, 5.94, 18.21], [-6.17, 3.56, 20.02], [-4.11, 4.75, 21.86], [-6.17, 5.94, 23.63], [-6.17, 3.56, 26.62], [-4.11, 4.75, 28.13], [-6.18, 5.92, 29.94], [-2.01, 3.59, 31.75], [-4.08, 4.75, 33.55], [-8.22, -4.75, 6.77], [-6.17, -3.56, 8.27], [-8.22, 4.75, 10.1], [-8.23, -4.75, 11.95], [-10.28, 3.56, 13.72], [-8.23, 4.75, 16.7], [-8.23, -4.75, 18.21], [-10.28, 3.56, 20.02], [-8.23, 4.75, 21.86], [-8.23, -4.75, 23.63], [-10.28, 3.56, 26.62], [-8.23, 4.75, 28.13], [-8.24, -4.75, 29.92], [-6.14, 3.57, 31.78], [-8.26, 4.73, 33.57], [-2.05, 5.94, 6.77], [-8.22, -0.0, 8.27], [-8.22, -2.37, 10.1], [-2.06, 5.94, 11.95], [-2.06, 3.56, 13.72], [-8.23, -2.37, 16.7], [-2.06, 5.94, 18.21], [-2.06, 3.56, 20.02], [-8.23, -2.37, 21.86], [-2.06, 5.94, 23.63], [-2.06, 3.56, 26.62], [-8.23, -2.37, 28.13], [-2.06, 6.0, 29.92], [-6.17, -3.53, 31.89], [-8.25, -2.37, 33.61], [-2.05, -1.19, 6.77], [-10.28, 3.56, 8.27], [-2.05, 8.31, 10.1], [-2.06, -1.19, 11.95], [-4.11, 7.12, 13.72], [-2.06, 8.31, 16.7], [-2.06, -1.19, 18.21], [-4.11, 7.12, 20.02], [-2.06, 8.31, 21.86], [-2.06, -1.19, 23.63], [-4.11, 7.12, 26.62], [-2.06, 8.31, 28.13], [-2.02, -1.21, 29.92], [-8.3, -0.03, 31.86], [-2.11, 8.33, 33.59], [-9.34, 4.03, 53.32], [-7.59, 5.78, 53.71], [-6.12, 1.01, 52.71], [-8.94, 1.64, 52.83], [-6.43, 5.13, 52.47], [-3.03, 5.31, 52.63], [-7.16, 3.6, 52.18], [-3.12, 6.99, 52.7], [-7.44, 1.87, 52.04], [-2.3, 8.41, 52.22], [-4.68, 4.66, 52.0], [-1.67, 4.82, 51.56], [-7.46, 1.38, 50.33], [-2.08, 8.58, 50.38], [-4.81, 4.23, 50.13], [-1.68, 4.93, 49.84], [-7.98, -6.38, 49.71], [-9.03, -0.85, 49.22], [-5.89, 1.08, 49.51], [-8.89, 0.86, 49.43], [-6.07, 5.18, 49.39], [-3.36, 4.87, 49.38], [-7.34, -2.07, 47.95], [-8.0, 4.34, 47.95], [-6.45, 0.5, 47.95], [-8.88, 1.78, 47.95], [-1.02, 4.18, 46.51], [-6.9, -4.47, 46.51], [-9.51, 1.14, 46.45], [-6.55, 1.38, 46.45], [-2.26, 6.82, 46.39], [-6.42, 3.12, 46.39], [-2.33, 5.15, 45.89], [-5.44, 4.48, 45.89], [-7.98, 0.73, 45.58], [-2.0, 9.67, 45.59], [-2.35, 4.8, 44.13], [-5.24, 4.76, 44.13], [-8.0, 0.38, 43.83], [-10.03, 2.83, 43.83], [-8.06, -1.3, 43.32], [-9.04, 4.18, 43.32], [-9.04, -2.74, 43.27], [-6.86, -4.76, 43.26], [-9.3, 1.35, 43.2], [-6.51, 1.09, 43.2], [-7.47, 2.97, 41.76], [-2.99, 7.59, 41.76], [-6.58, 5.53, 41.76], [-3.87, 5.03, 41.76], [-9.39, 2.13, 40.34], [-6.97, 0.65, 40.33], [-7.52, -4.45, 40.19], [-1.44, 4.67, 40.28], [-5.44, 3.0, 40.03], [-1.31, 6.38, 40.47], [-2.44, 10.2, 39.61], [-8.64, 0.61, 39.88], [-5.95, -4.76, 39.37], [-8.24, -3.03, 39.34], [-2.57, 9.74, 37.75], [-8.62, 0.77, 38.16], [-8.02, 5.49, 37.64], [-8.06, -2.84, 37.49], [-8.38, 3.78, 37.42], [-7.27, -1.42, 36.94], [-9.05, 2.21, 37.23], [-7.28, 0.26, 37.08], [-7.26, -4.3, 36.99], [-1.42, 3.89, 36.9], [-6.21, 3.39, 36.15], [-7.91, 1.54, 35.99], [-4.19, 2.25, 53.32], [-2.45, 4.0, 53.71], [-0.98, -0.77, 52.71], [-3.8, -0.14, 52.83], [-1.28, 3.35, 52.47], [-6.11, -3.59, 52.63], [-2.02, 1.82, 52.18], [-6.2, -1.92, 52.7], [-2.3, 0.09, 52.04], [-5.39, -0.5, 52.22], [-7.77, -4.25, 52.0], [-4.76, -4.09, 51.56], [-2.32, -0.4, 50.33], [-5.17, -0.33, 50.38], [-7.89, -4.68, 50.13], [-4.77, -3.98, 49.84], [-4.89, 2.52, 49.71], [-3.89, -2.63, 49.22], [-2.8, 9.98, 49.51], [-3.75, -0.92, 49.43], [-0.93, 3.4, 49.39], [-6.44, -4.04, 49.38], [-4.25, 6.84, 47.95], [-2.86, 2.56, 47.95], [-3.37, 9.4, 47.95], [-3.74, -0.0, 47.95], [-6.16, 5.96, 46.51], [-3.81, 4.44, 46.51], [-4.37, -0.64, 46.45], [-1.41, -0.4, 46.45], [-5.35, -2.08, 46.39], [-1.28, 1.34, 46.39], [-5.41, -3.76, 45.89], [-8.52, -4.43, 45.89], [-2.84, -1.05, 45.58], [-5.09, 0.76, 45.59], [-5.43, -4.11, 44.13], [-8.32, -4.14, 44.13], [-2.86, -1.4, 43.83], [-4.89, 1.05, 43.83], [-4.98, 7.61, 43.32], [-3.9, 2.4, 43.32], [-5.96, 6.16, 43.27], [-3.77, 4.14, 43.26], [-4.16, -0.43, 43.2], [-1.37, -0.69, 43.2], [-2.32, 1.19, 41.76], [-6.08, -1.31, 41.76], [-1.44, 3.75, 41.76], [-6.96, -3.88, 41.76], [-4.25, 0.34, 40.32], [-1.83, -1.12, 40.35], [-4.44, 4.44, 40.2], [-6.58, 6.44, 40.28], [-0.29, 1.23, 39.98], [-4.38, -2.54, 40.51], [-5.51, 1.3, 39.58], [-3.5, -1.19, 39.89], [-2.87, 4.13, 39.39], [-5.16, 5.85, 39.34], [-5.63, 0.85, 37.71], [-3.51, -1.13, 38.16], [-2.91, 3.59, 37.69], [-4.93, 5.99, 37.51], [-3.1, 1.85, 37.61], [-4.09, 7.39, 36.98], [-3.89, 0.36, 37.25], [-2.14, -1.62, 37.11], [-4.26, 4.43, 37.06], [-6.52, 5.74, 36.86], [-0.91, 1.45, 36.5], [-2.74, -0.33, 36.01]], "relaxed_positions_A": [[-6.17, -1.19, 6.77], [-4.11, -0.0, 8.27], [-4.11, -2.37, 10.1], [-6.17, -1.19, 11.95], [-6.17, -3.56, 13.72], [-4.11, -2.37, 16.7], [-6.17, -1.19, 18.21], [-6.17, -3.56, 20.02], [-4.11, -2.37, 21.86], [-6.17, -1.19, 23.63], [-6.17, -3.56, 26.62], [-4.11, -2.37, 28.13], [-6.2, -1.19, 29.99], [-4.15, 7.16, 31.85], [-4.13, -2.36, 33.63], [-8.22, 2.37, 6.77], [-6.17, 3.56, 8.27], [-6.16, 1.19, 10.1], [-8.23, 2.37, 11.95], [-8.23, 0.0, 13.72], [-6.17, 1.19, 16.7], [-8.23, 2.37, 18.21], [-8.23, 0.0, 20.02], [-6.17, 1.19, 21.86], [-8.23, 2.37, 23.63], [-8.23, 0.0, 26.62], [-6.17, 1.19, 28.13], [-8.22, 2.37, 29.96], [-4.15, -0.05, 31.74], [-6.11, 1.12, 33.51], [-4.11, 2.37, 6.77], [-2.05, 3.56, 8.27], [-2.05, 1.19, 10.1], [-4.11, 2.37, 11.95], [-4.11, 0.0, 13.72], [-2.06, 1.19, 16.7], [-4.11, 2.37, 18.21], [-4.11, 0.0, 20.02], [-2.06, 1.19, 21.86], [-4.11, 2.37, 23.63], [-4.11, 0.0, 26.62], [-2.06, 1.19, 28.13], [-4.13, 2.38, 29.96], [-10.27, 3.54, 31.74], [-2.08, 1.22, 33.42], [-6.17, 5.94, 6.77], [-4.11, 7.12, 8.27], [-4.11, 4.75, 10.1], [-6.17, 5.94, 11.95], [-6.17, 3.56, 13.72], [-4.11, 4.75, 16.7], [-6.17, 5.94, 18.21], [-6.17, 3.56, 20.02], [-4.11, 4.75, 21.86], [-6.17, 5.94, 23.63], [-6.17, 3.56, 26.62], [-4.11, 4.75, 28.13], [-6.17, 5.92, 29.97], [-2.01, 3.59, 31.75], [-4.08, 4.75, 33.56], [-8.22, -4.75, 6.77], [-6.17, -3.56, 8.27], [-8.22, 4.75, 10.1], [-8.23, -4.75, 11.95], [-10.28, 3.56, 13.72], [-8.23, 4.75, 16.7], [-8.23, -4.75, 18.21], [-10.28, 3.56, 20.02], [-8.23, 4.75, 21.86], [-8.23, -4.75, 23.63], [-10.28, 3.56, 26.62], [-8.23, 4.75, 28.13], [-8.23, -4.75, 29.95], [-6.12, 3.57, 31.74], [-8.25, 4.73, 33.56], [-2.05, 5.94, 6.77], [-8.22, -0.0, 8.27], [-8.22, -2.37, 10.1], [-2.06, 5.94, 11.95], [-2.06, 3.56, 13.72], [-8.23, -2.37, 16.7], [-2.06, 5.94, 18.21], [-2.06, 3.56, 20.02], [-8.23, -2.37, 21.86], [-2.06, 5.94, 23.63], [-2.06, 3.56, 26.62], [-8.23, -2.37, 28.13], [-2.05, 5.99, 29.94], [-6.17, -3.53, 31.88], [-8.25, -2.38, 33.62], [-2.05, -1.19, 6.77], [-10.28, 3.56, 8.27], [-2.05, 8.31, 10.1], [-2.06, -1.19, 11.95], [-4.11, 7.12, 13.72], [-2.06, 8.31, 16.7], [-2.06, -1.19, 18.21], [-4.11, 7.12, 20.02], [-2.06, 8.31, 21.86], [-2.06, -1.19, 23.63], [-4.11, 7.12, 26.62], [-2.06, 8.31, 28.13], [-2.03, -1.21, 29.94], [-8.29, -0.02, 31.83], [-2.09, 8.33, 33.61], [-9.34, 4.03, 53.32], [-7.6, 5.78, 53.72], [-6.13, 1.01, 52.71], [-8.94, 1.64, 52.84], [-6.43, 5.13, 52.48], [-3.04, 5.31, 52.64], [-7.17, 3.6, 52.18], [-3.12, 6.99, 52.71], [-7.45, 1.87, 52.05], [-2.31, 8.41, 52.22], [-4.69, 4.66, 52.01], [-1.68, 4.82, 51.57], [-7.47, 1.38, 50.33], [-2.09, 8.58, 50.38], [-4.82, 4.23, 50.13], [-1.69, 4.93, 49.84], [-7.99, -6.38, 49.72], [-9.04, -0.85, 49.22], [-5.89, 1.08, 49.52], [-8.9, 0.86, 49.44], [-6.08, 5.18, 49.4], [-3.36, 4.87, 49.39], [-7.34, -2.07, 47.96], [-8.01, 4.34, 47.96], [-6.46, 0.49, 47.96], [-8.89, 1.78, 47.96], [-1.03, 4.17, 46.51], [-6.9, -4.47, 46.52], [-9.52, 1.14, 46.45], [-6.56, 1.38, 46.46], [-2.27, 6.82, 46.4], [-6.43, 3.12, 46.4], [-2.33, 5.15, 45.89], [-5.45, 4.48, 45.89], [-7.98, 0.73, 45.59], [-2.01, 9.67, 45.59], [-2.35, 4.8, 44.14], [-5.24, 4.76, 44.13], [-8.0, 0.38, 43.83], [-10.03, 2.83, 43.83], [-8.07, -1.3, 43.33], [-9.05, 4.18, 43.33], [-9.05, -2.74, 43.27], [-6.87, -4.76, 43.27], [-9.31, 1.35, 43.21], [-6.52, 1.09, 43.21], [-7.47, 2.97, 41.77], [-3.0, 7.59, 41.77], [-6.59, 5.53, 41.77], [-3.88, 5.03, 41.77], [-9.4, 2.13, 40.34], [-6.97, 0.66, 40.34], [-7.52, -4.44, 40.2], [-1.45, 4.66, 40.29], [-5.44, 3.0, 40.04], [-1.31, 6.38, 40.48], [-2.44, 10.21, 39.61], [-8.64, 0.61, 39.89], [-5.95, -4.76, 39.38], [-8.24, -3.03, 39.34], [-2.57, 9.74, 37.76], [-8.62, 0.76, 38.17], [-8.03, 5.49, 37.65], [-8.06, -2.84, 37.5], [-8.38, 3.78, 37.44], [-7.27, -1.42, 36.95], [-9.05, 2.2, 37.24], [-7.28, 0.26, 37.09], [-7.26, -4.3, 36.99], [-1.42, 3.88, 36.91], [-6.21, 3.38, 36.19], [-7.91, 1.55, 36.0], [-4.2, 2.25, 53.32], [-2.46, 4.0, 53.72], [-0.99, -0.77, 52.71], [-3.8, -0.14, 52.84], [-1.29, 3.35, 52.48], [-6.12, -3.6, 52.64], [-2.02, 1.81, 52.18], [-6.21, -1.92, 52.71], [-2.3, 0.09, 52.05], [-5.39, -0.5, 52.22], [-7.77, -4.25, 52.01], [-4.77, -4.09, 51.57], [-2.32, -0.4, 50.33], [-5.17, -0.33, 50.38], [-7.9, -4.68, 50.13], [-4.77, -3.98, 49.84], [-4.9, 2.52, 49.72], [-3.9, -2.63, 49.22], [-2.81, 9.98, 49.52], [-3.76, -0.92, 49.44], [-0.94, 3.4, 49.4], [-6.45, -4.04, 49.39], [-4.26, 6.84, 47.96], [-2.87, 2.56, 47.96], [-3.37, 9.4, 47.96], [-3.75, -0.0, 47.96], [-6.17, 5.96, 46.51], [-3.82, 4.44, 46.52], [-4.37, -0.64, 46.45], [-1.41, -0.4, 46.46], [-5.35, -2.08, 46.4], [-1.29, 1.34, 46.4], [-5.42, -3.76, 45.89], [-8.53, -4.43, 45.89], [-2.84, -1.06, 45.59], [-5.09, 0.76, 45.59], [-5.44, -4.11, 44.14], [-8.33, -4.14, 44.13], [-2.86, -1.41, 43.83], [-4.89, 1.05, 43.83], [-4.98, 7.61, 43.33], [-3.9, 2.4, 43.33], [-5.96, 6.16, 43.27], [-3.78, 4.14, 43.27], [-4.17, -0.43, 43.21], [-1.38, -0.69, 43.21], [-2.33, 1.18, 41.77], [-6.08, -1.31, 41.77], [-1.45, 3.75, 41.77], [-6.96, -3.88, 41.77], [-4.26, 0.34, 40.32], [-1.84, -1.12, 40.35], [-4.45, 4.44, 40.21], [-6.58, 6.44, 40.29], [-0.29, 1.23, 39.98], [-4.39, -2.54, 40.51], [-5.52, 1.3, 39.59], [-3.51, -1.19, 39.89], [-2.88, 4.13, 39.4], [-5.16, 5.85, 39.35], [-5.63, 0.85, 37.72], [-3.52, -1.13, 38.16], [-2.91, 3.59, 37.7], [-4.93, 5.99, 37.52], [-3.11, 1.85, 37.61], [-4.09, 7.39, 36.99], [-3.89, 0.36, 37.26], [-2.15, -1.62, 37.11], [-4.26, 4.43, 37.06], [-6.52, 5.73, 36.87], [-0.91, 1.45, 36.53], [-2.73, -0.32, 36.03]], "largest_force_eV_per_A": 0.033}, "notes_on_the_results": {"warnings": ["The slab of Sb₂TeSe₂ carries a field, by which its levels are put 0.77 eV lower at the interface than in its middle. The values are less sure for that.", "In the slab of Sb₂TeSe₂, the elements' potentials have shifted from the bulk's by amounts that differ by 0.33 eV, and their mean places its edges.", "Spin–orbit coupling may close or invert Sb₂TeSe₂'s gap, so its edges may be out by a few tenths of an eV.", "In the slab of SrAl₄O₇, the elements' potentials have shifted from the bulk's by amounts that differ by 0.35 eV, and their mean places its edges.", "SrAl₄O₇'s bare levels, and so the dipole, are those of its partly filled plane, and may be far from a real surface's. So may the line-up, where the crystals hardly bond.", "The comparison with measurements had no search of the whole zone, and took every spin–orbit shift from r²SCAN, so it doesn't test how the edges of Sb₂TeSe₂ are found here."], "why_null": "Values of bare_ionisation_energy_eV and bare_electron_affinity_eV that aren't known to be sound are left out."}, "run_times": ["structure search with the learned potential PET-MAD and D3 (249 atoms): 585 s on 16 vCPUs (AMD EPYC).", "r²SCAN+rVV10 potentials and edges of a bulk crystal in our DFT code, 2 runs (5 to 24 atoms): 6 s each on 16 vCPUs (AMD EPYC).", "HSE06 band edges of a bulk crystal in our DFT code, 2 runs (5 to 24 atoms): 15 to 21 s each on 16 vCPUs (AMD EPYC, Intel Xeon).", "r²SCAN+rVV10 relaxation of a slab in our DFT code, 3 runs (105 to 249 atoms): 165 to 1,175 s each on 16 vCPUs (AMD EPYC, Intel Xeon).", "r²SCAN+rVV10 single point of a slab in our DFT code, 3 runs (105 to 249 atoms): 72 to 617 s each on 16 vCPUs (AMD EPYC, Intel Xeon).", "HSE06 band edges of Sb₂TeSe₂, at listed points and over the zone, in our DFT code (5 atoms): 22 s on 16 vCPUs (Intel Xeon).", "HSE06 band edges of Sb₂TeSe₂ over the zone, without and with spin–orbit coupling, each started from r²SCAN, in our DFT code (5 atoms): 251 s on 16 vCPUs (Intel Xeon).", "HSE06 band edges of SrAl₄O₇, at listed points and over the zone, in our DFT code (24 atoms): 16 s on 16 vCPUs (Intel Xeon)."]}